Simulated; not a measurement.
{"formula": "LuICl2", "space_group": "C2/m", "property": "effective masses", "method": {"name": "r²SCAN+rVV10 without spin–orbit coupling or phonons, as the bare bands' conductivity masses, averaged over each edge's carriers at 300 K", "program": "The DFT code and BoltzTraP2 26.3.1", "known_error": "We have no test on bands as narrow as its holes', whose masses depend strongly on the functional, and whose real carriers often hop as small polarons, while in our tests the electrons' masses of 12 semiconductors were 8% off HSE06's."}, "notes": ["The layers lie in the ab plane.", "A carrier's mass is the harmonic mean over directions.", "The distance to the next band is the least at one k-point, among the states within 0.1 eV of the edge.", "Spin–orbit coupling on its heavy atoms can change the masses markedly.", "Coordinates of k are in the reciprocal axes of the conventional cell.", "The remaining notes are on the crystal's structure and ground state.", "The gap of a halide in r²SCAN+rVV10 is typically 25 to 35% too narrow, by our tests.", "With spin–orbit coupling a gap in r²SCAN+rVV10 is usually too narrow, so it needn't be nearer the real one than the gap without."], "caution": "Some of these results are doubtful; see the notes after them.", "values": {"electron_mass_mₑ": 0.88, "electron_masses_by_direction_mₑ": {"at 2° from [101]": 0.66, "along b": 0.69, "at 3° from [10−1]": 2.1}, "electron_mass_within_layers_mₑ": 0.84, "electron_density_of_states_mass_mₑ": 0.94, "effective_density_of_conduction_states_at_300_K_per_cm3": 2.3e+19, "conduction_bottom_at": "zone-boundary point k = (0, 1, 0)", "distance_to_the_next_conduction_band_eV": 0.37, "hole_mass_mₑ": 6.9, "hole_masses_by_direction_mₑ": {"at 2° from the normal to the ab plane": 3.4, "at 2° from a": 12, "along b": 18}, "hole_mass_within_layers_mₑ": 14, "hole_density_of_states_mass_mₑ": 12, "effective_density_of_valence_states_at_300_K_per_cm3": 9.8e+20, "valence_top_at": "near k = (0.2, 1, −0.5)", "distance_to_the_next_valence_band_eV": 0.04}, "structure": {"cell": {"a": 6.582, "b": 12.537, "c": 6.434, "beta": 100.98}, "sites": [["Lu", "4g", 0, 0.1694, 0], ["I", "4i", 0.221, 0, 0.2754], ["Cl", "8j", 0.2211, 0.3122, 0.2309]], "relaxed_in": "r²SCAN+rVV10", "starting_structure": "a guess, made by putting other elements into another crystal's structure, and relaxing or resizing it with learned potentials"}, "ground_state": {"method": "r²SCAN+rVV10", "program": "dft", "energy_above_hull_meV_per_atom": 4, "magnetic_order": "none"}, "notes_on_the_results": {"notes": ["HSE06 puts the valence top at Γ, so the holes' masses may differ from these.", "With spin–orbit coupling the valence top is at Γ, so the holes' masses may differ from these."]}, "run_times": {"this_property": ["r²SCAN+rVV10 single point with band energies, 5 runs (8 atoms, 36 k-points): from 9 s (bands at 64 k-points) to 15 s (bands at 320 k-points) on 16 vCPUs (AMD EPYC), summing to 59 s.", "r²SCAN+rVV10 single point with band energies (8 atoms, 36 k-points, bands at 1 k-point): 7 s on 4 vCPUs (AMD EPYC).", "BoltzTraP2, band interpolation and Boltzmann transport (8 atoms, 6 bands, 567 irreducible k-points): 6 s on 4 vCPUs (AMD EPYC).", "Together these used 17 vCPU-minutes."]}}